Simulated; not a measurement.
{"formula": "Gd5Ge3O", "space_group": "P6_3/mcm", "property": "magnetic ground state among collinear orders", "method": {"name": "r²SCAN", "program": "dft", "known_error": "On compounds whose moments are Gd's in our tests, it told rightly whether a magnet has a net moment or is an antiferromagnet in 74 of 88, and gave a net moment to 14 of the 68 antiferromagnets. Its competing phases and elements may have used any of our builds. Put on one zero, their energies agreed within 0.13 meV per atom in nine of ten, but about one magnetic run in fifty ended in another state."}, "notes": ["The moments are spins alone, and a site's is that within a sphere whose radius is about 0.4 of its atom's shortest bond.", "A label such as Gd1 counts that element's sites, in the structure's order.", "The polarisation is averaged over about 0.1 eV.", "r²SCAN can choose the wrong magnetic order in a metal."], "caution": "Some of these results are doubtful; see the notes after them.", "structure": {"cell": {"a": 8.544, "c": 6.339}, "sites": [["Gd", "4d", "1/3", "2/3", 0], ["Gd", "6g", 0.2314, 0, 0.25], ["Ge", "6g", 0.6026, 0, 0.25], ["O", "2b", 0, 0, 0]], "relaxed_in": "r²SCAN", "starting_structure": "a guess, made by putting other elements into another crystal's structure, and relaxing or resizing it with learned potentials"}, "values": {"magnetic_order": "ferromagnetic", "kind_of_order_is_decided_in_this_method": false, "net_moment_μB_per_formula_unit": 36.06, "magnetisation_T": 2.1, "site_moments_μB": {"Gd1": 7.2, "Gd2": 6.99, "Ge": -0.17, "O": -0.06}, "spin_polarisation_at_fermi_level_percent": 90, "list_of_orders": [{"order": "parallel spins", "energy_meV_per_magnetic_atom": 0}, {"order": "spins opposed in none of the Gd1–Gd1 pairs at 3.17 Å, 2/3 of the Gd2–Gd2 pairs at 3.42 Å, 1/6 of the Gd1–Gd2 pairs at 3.72 Å and all of the Gd2–Gd2 pairs at 5.07 Å", "energy_meV_per_magnetic_atom": 5.8}, {"order": "spins opposed in half of the Gd1–Gd1 pairs at 3.17 Å, 2/3 of the Gd2–Gd2 pairs at 3.42 Å, 5/12 of the Gd1–Gd2 pairs at 3.72 Å and half of the Gd2–Gd2 pairs at 5.07 Å", "energy_meV_per_magnetic_atom": 18.8}]}, "ground_state": {"method": "r²SCAN", "program": "dft", "energy_above_hull_meV_per_atom": 0}, "notes_on_the_results": {"notes": ["By their coarse meshes of k-points, the list's energies can be several meV off.", "The magnetic order is undecided, since the lowest states are too close to rank with confidence. One of them has opposed spins and no net moment, and the values are for another. The pairs that O bridges at over 140° are Gd–O–Gd at 5.07 Å (180°).", "This is the lowest state found from 12 collinear starts. The list's distances and energies, per Gd, are from rougher runs with fewer k-points, on the structure relaxed from parallel spins. With the two compared states relaxed and with the full k-points, the best other state lies 3.9 meV per Gd higher. The list leaves out further states, from +23 up."]}}